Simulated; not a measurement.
{"subject": "Segregation of O to the Σ5 (310)[001] symmetric tilt boundary of Al (fcc)", "series": ["Guests at the Σ5 (310)[001] symmetric tilt boundary of Al (fcc), in which the guest changes", "O at the grain boundaries of Al (fcc), in which the boundary changes", "O at the Σ5 (310)[001] symmetric tilt boundary of fcc metals, in which the host changes"], "method": "Plane-wave PAW r²SCAN, at a cutoff of 540 eV, with no spin–orbit coupling, zero-point energy or entropy. The periodic cell has 176 sites and one guest for every 1.01 nm² of the boundary, 10.2 Å from its images. Its size is fixed, and its second boundary, whose atoms are held, is 14.3 Å away. The learned potential PET-MAD proposed forms at the boundary from 54 starts. r²SCAN relaxed 7 of those forms, mostly the likeliest to be lowest. The perfect crystal, in a cell of 256 sites, was searched likewise. The starts had the guest both on sites and in holes, and an atom that it replaces goes to the perfect crystal. A guest beside a vacancy wasn't tried, and a large one may lie lower there. Relaxations ran to 0.015 eV/Å, looser than the program's default, on 4 k-points with a Gaussian smearing of 0.25 eV. Each energy is a single point on 19 k-points, at a smearing of 0.15 eV, with a search for lower electronic states, extrapolated to no smearing. In those the program solves a few k-points and interpolates to the rest, which isn't its default, and the search's trials take a coarser mesh. The other cells' meshes are about as dense. The other methods are such single points on r²SCAN's lowest structures, scaled to their own volume of Al: PBEsol (510 eV, lengths × 1.0048) and RPBE (510 eV, lengths × 1.0177). Neighbours are an element's atoms up to 1.25 times as far as its nearest. A Bader charge is left out where the program warned that the basins are ill-defined. A segregation energy is a form's energy less that of the guest's lowest form in the perfect crystal, so a negative one means that the boundary binds it. Whether the guest would dissolve or precipitate isn't tested.", "known_errors": "In our tests on 14 cases in metals, twice the area moved the lowest segregation energy by 0.04 eV on average (6% of the mean size, and at most 0.20 eV), and the change in the work of separation by 0.05 eV on average (5% of the mean size, and at most 0.39 eV). Harder searches on other potentials found a form over 0.05 eV lower, in the bulk or at the boundary, in none of 40 random cases, and on the faces in 1 of 40.", "lab_check": "This sort missed its lab check, of segregation energies in metals. Differences between guests' enthalpies in one metal were off by 0.43 eV, or 139% of their measured size. The median of three of our higher-energy boundaries stood for a polycrystal. Ours is the lowest site's energy at 0 K, while a measurement is made hot, and averages over many sites.", "clean_boundary": {"method": "r²SCAN", "crystal": "fcc", "sigma": 5, "disorientation_deg": 36.87, "energy_J_m2": 0.631, "excess_volume_A": 0.43, "work_of_separation_J_m2": 1.7, "roomiest_hole_radius_A": 2.3, "roomiest_hole_radius_in_the_bulk_A": 2.0, "repeat_in_coincidence_cells": 1, "found_by": "A search of 11,416 trials on interatomic potentials, ranked by the learned PET-MAD, varied the grains' slide, the boundary's number of atoms and its repeat, at the crystal's composition. r²SCAN relaxed the lowest candidates, and this is the lowest of those that ended soundly, or the simplest that ties with it."}, "in_the_perfect_crystal": [{"form": "interstitial", "r²SCAN": {"nearest_site_of_the_clean_cell_A": 1.73, "guest_to_neighbours_A": {"Al": [1.87, 1.87, 1.87, 1.87]}, "guest_Voronoi_volume_A3": 10.2, "largest_move_of_the_host_A": 0.14, "guest_Bader_charge_e": -1.93}}, {"form": "off its site, with one Al site left empty 1.8 Å away", "r²SCAN": {"site_without_the_guest": {"neighbours": "12 Al at a mean 2.82 Å", "Voronoi_volume_A3": 15.9}, "guest_off_that_site_A": 1.75, "guest_to_neighbours_A": {"Al": [1.8, 1.8, 1.8]}, "guest_Voronoi_volume_A3": 13.9, "largest_move_of_the_host_A": 0.1, "guest_Bader_charge_e": -1.83, "above_the_lowest_eV": 0.57}}], "at_the_boundary": [{"form": "interstitial, 1.0 Å from the plane", "such_places_per_nm2": 15.85, "r²SCAN": {"nearest_site_of_the_clean_cell_A": 1.67, "guest_to_neighbours_A": {"Al": [1.86, 1.9, 1.91, 1.93]}, "guest_Voronoi_volume_A3": 10.8, "largest_move_of_the_host_A": 0.19, "segregation_energy_eV": -0.2}}, {"form": "interstitial, 1.5 Å from the plane", "such_places_per_nm2": 15.85, "r²SCAN": {"nearest_site_of_the_clean_cell_A": 1.7, "guest_to_neighbours_A": {"Al": [1.87, 1.91, 1.91, 1.94]}, "guest_Voronoi_volume_A3": 11.0, "largest_move_of_the_host_A": 0.18, "segregation_energy_eV": -0.18}}, {"form": "interstitial, 2.3 Å from the plane", "such_places_per_nm2": 15.85, "r²SCAN": {"nearest_site_of_the_clean_cell_A": 1.56, "guest_to_neighbours_A": {"Al": [1.87, 1.87, 1.87, 1.92]}, "guest_Voronoi_volume_A3": 10.7, "largest_move_of_the_host_A": 0.36, "segregation_energy_eV": -0.11}}, {"form": "interstitial, 3.0 Å from the plane", "such_places_per_nm2": 15.85, "r²SCAN": {"nearest_site_of_the_clean_cell_A": 1.68, "guest_to_neighbours_A": {"Al": [1.87, 1.87, 1.88, 1.89]}, "guest_Voronoi_volume_A3": 10.3, "largest_move_of_the_host_A": 0.23, "segregation_energy_eV": -0.08}}, {"form": "interstitial, on the plane", "such_places_per_nm2": 7.93, "r²SCAN": {"nearest_site_of_the_clean_cell_A": 1.51, "guest_to_neighbours_A": {"Al": [1.8, 1.8, 1.8]}, "guest_Voronoi_volume_A3": 12.9, "largest_move_of_the_host_A": 0.3, "segregation_energy_eV": -0.06}}, {"form": "interstitial, 3.6 Å from the plane", "such_places_per_nm2": 15.85, "r²SCAN": {"nearest_site_of_the_clean_cell_A": 1.69, "guest_to_neighbours_A": {"Al": [1.86, 1.87, 1.88, 1.89]}, "guest_Voronoi_volume_A3": 10.3, "largest_move_of_the_host_A": 0.19, "segregation_energy_eV": 0.0}}], "lowest_form": {"segregation_energy_eV": {"r²SCAN": -0.2, "PBEsol": -0.13, "RPBE": -0.13}, "agreement": "The methods agree on the sign. In r²SCAN, PBEsol and RPBE the boundary binds the guest. They span 0.07 eV, or 35% of the largest."}, "cohesion": {"method": "The cell is parted at the weakest cut that was found for the clean boundary (others may be as weak) by 13 Å of vacuum, with a dipole correction, and relaxed. The change in the work of separation is the guest's energy on the faces less that in its lowest form at the boundary (Rice and Wang's measure), so a positive one strengthens it and a negative one embrittles it. This is ideal brittle parting, with no plasticity, and it matters only as far as the guest gathers there. r²SCAN relaxed 5 of the potential's forms on the faces.", "lab_check": "This sort passed its lab check, of the sign of a guest's effect on cohesion in metals. Most of those measurements are loose, and the size of the change is unchecked.", "with_the_guest_in_its_lowest_form_on_or_just_under_either_face": {"form": "in the outermost plane of a face, with one Al site left empty 2.6 Å away", "r²SCAN": {"site_without_the_guest": {"neighbours": "6 Al at a mean 2.76 Å"}, "guest_off_that_site_A": 2.56, "guest_to_neighbours_A": {"Al": [1.84, 1.89, 1.89]}, "largest_move_of_the_host_A": 0.35, "guest_Bader_charge_e": -1.84, "change_in_work_function_eV": -0.02, "segregation_energy_eV": -0.53}, "change_in_work_of_separation_eV_per_guest": {"r²SCAN": -0.32, "PBEsol": -0.32, "RPBE": -0.44}, "at_this_coverage": {"r²SCAN": {"J_m2": -0.05, "percent_of_the_clean_work": -3.0}}, "agreement": "The methods agree on the sign. In r²SCAN, PBEsol and RPBE it lowers the work of separation of the boundary. They span 0.12 eV, or 27% of the largest."}, "with_the_guest_left_where_that_cut_finds_it": {"form": "added, 0.9 Å beyond the outermost plane of a face", "r²SCAN": {"guest_to_neighbours_A": {"Al": [1.73, 1.74]}, "largest_move_of_the_host_A": 0.16, "guest_Bader_charge_e": -1.71, "change_in_work_function_eV": 0.17, "segregation_energy_eV": -0.21}, "change_in_work_of_separation_eV_per_guest": {"r²SCAN": 0.0, "PBEsol": 0.0, "RPBE": -0.21}, "at_this_coverage": {"r²SCAN": {"J_m2": 0.0, "percent_of_the_clean_work": 0.0}}, "agreement": "In RPBE it lowers the work of this parting, which isn't the easiest. In r²SCAN and PBEsol the value is within 0.05 eV of zero. They span 0.21 eV, or 100% of the largest."}}, "structure": {"about": "The lowest form at the boundary, relaxed in r²SCAN, in Å, from the guest outwards. The boundary is normal to z.", "cell": [[7.989, 6.316, 0.0], [-7.989, 6.316, 0.0], [0.0, 0.0, 28.652]], "atoms": "O 0.00 0.00 0.00; Al -1.20 -0.91 1.08; Al -1.08 0.57 -1.45; Al 1.02 -1.38 -0.85; Al 1.00 1.24 1.09; Al -1.03 3.07 -0.34; Al 3.01 -0.85 0.99; Al 0.95 -1.41 2.83; Al 0.96 2.42 -2.11; Al 3.00 0.52 -1.42; Al -3.05 -1.37 -0.84; Al 0.96 -0.11 -3.34; Al -3.11 1.21 0.97; Al -1.02 -3.31 -0.31; Al -1.02 -1.97 -2.74; Al -1.04 0.48 3.40; Al -1.02 2.94 2.25; Al 2.91 2.97 -0.30; Al -1.04 -3.35 2.29; Al -3.04 2.40 -2.08; Al 2.96 -3.31 -0.31; Al -3.09 -1.43 2.88; Al -1.06 1.78 -4.00; Al 2.96 0.49 3.38; Al -3.05 -0.11 -3.34; Al 2.97 -2.01 -2.77; Al 0.97 -3.94 -2.07; Al 0.96 2.36 4.05; Al 2.97 2.98 2.29; Al 2.95 -3.34 2.28; Al 0.96 4.98 -0.83; Al -5.04 -0.87 0.99; Al 4.98 1.22 0.99; Al 4.97 -1.37 -0.84; Al -5.03 0.52 -1.39; Al -1.04 4.34 -2.78; Al -1.05 -2.04 4.74; Al 2.96 1.78 -3.99; Al 0.97 -5.12 0.99; Al -3.03 -3.91 -2.06; Al 0.96 -0.14 5.31; Al 0.96 -2.65 -4.61; Al -1.04 -0.75 -5.25; Al -3.03 2.35 4.02; Al -1.03 5.48 0.99; Al 0.95 4.91 2.79; Al 0.95 -3.97 4.04; Al 4.96 -1.40 2.80; Al 2.96 -2.03 4.72; Al 4.96 -0.10 -3.33; Al 0.96 3.67 -4.62; Al 0.95 1.15 -5.87; Al 2.95 -0.75 -5.25; Al -5.03 -2.00 -2.75; Al -5.04 0.50 3.37; Al -3.04 -2.64 -4.60; Al -1.04 -4.54 -3.97; Al -3.05 -0.14 5.31; Al -1.05 1.74 5.95; Al -1.04 4.28 4.71; Al -3.04 3.68 -4.62; Al -5.03 1.77 -3.99; Al -3.05 1.15 -5.88; Al 4.95 2.34 4.06; Al 2.95 1.74 5.95; Al 6.96 0.54 -1.40; Al 0.96 -2.68 6.58; Al -5.05 -2.03 4.75; Al 4.95 -0.15 5.31; Al -1.05 3.04 -6.52; Al -5.04 -0.75 -5.25; Al 0.95 -1.37 -7.13; Al -1.05 -0.77 7.22; Al -1.04 -3.27 -6.51; Al 0.94 3.64 6.58; Al -1.05 -4.58 5.95; Al -3.05 -2.68 6.59; Al 6.95 0.49 3.38; Al 4.95 1.15 -5.87; Al 2.95 3.04 -6.51; Al -7.03 -0.11 -3.34; Al 2.95 -0.77 7.22; Al -1.05 0.52 -7.77; Al 2.95 -3.27 -6.51; Al 0.95 -5.16 -5.87; Al -3.05 -1.38 -7.14; Al 0.95 1.13 7.84; Al -5.04 1.74 5.94; Al -3.04 3.64 6.57; Al 2.95 0.53 -7.77; Al -3.05 1.13 7.84; Al 0.95 4.94 -7.14; Al 6.95 -0.74 -5.26; Al 4.94 -1.37 -7.14; Al 0.95 2.42 -8.40; Al -7.04 -0.15 5.30; Al -5.05 -0.77 7.22; Al -1.05 3.02 8.48; Al -1.05 -3.30 8.49; Al 0.95 -1.39 9.11; Al -3.05 2.42 -8.41; Al -5.04 0.52 -7.77; Al 0.95 -3.90 -8.40; Al -1.05 -2.01 -9.05; Al 4.94 1.12 7.84; Al 0.95 -5.19 7.84; Al 2.94 3.02 8.48; Al 2.94 -3.30 8.48; Al 0.94 -0.13 -9.62; Al -3.05 -1.40 9.11; Al 2.94 -2.01 -9.05; Al -3.05 -3.90 -8.40; Al -1.05 0.51 9.74; Al 6.94 -0.78 7.21; Al -1.06 4.31 -9.05; Al -3.05 -0.13 -9.62; Al 2.94 0.50 9.74; Al 0.94 4.92 9.11; Al 6.94 0.53 -7.78; Al 4.94 -1.40 9.10; Al -1.06 1.80 -10.31; Al -5.04 -2.01 -9.05; Al 0.94 2.40 10.37; Al 4.94 -0.13 -9.62; Al 2.94 1.80 -10.31; Al -5.05 0.51 9.74; Al -3.05 2.40 10.38; Al 0.95 -3.91 10.37; Al -1.05 -2.02 11.02; Al -1.05 -4.51 -10.31; Al 0.94 -2.65 -10.97; Al 2.94 -2.03 11.02; Al 0.94 3.66 -10.97; Al -5.05 1.80 -10.31; Al -1.06 -0.77 -11.55; Al 0.95 -0.14 11.59; Al -3.05 -2.65 -10.97; Al 4.94 2.40 10.37; Al -1.05 4.29 11.02; Al -7.04 -0.13 -9.62; Al 2.94 -0.77 -11.55; Al -3.06 3.66 -10.97; Al 6.94 0.51 9.74; Al -3.05 -0.14 11.59; Al 0.94 1.18 -12.06; Al -5.05 -2.03 11.02; Al -1.06 1.79 12.28; Al -3.05 1.18 -12.06; Al 4.94 -0.14 11.59; Al -5.05 -0.77 -11.55; Al 2.94 1.79 12.28; Al 4.94 1.18 -12.06; Al -1.05 -4.52 12.28; Al 0.94 -5.14 -12.06; Al 0.95 -2.66 12.93; Al -5.05 1.79 12.27; Al 0.94 -1.30 -13.34; Al 0.94 3.66 12.94; Al 6.93 -0.77 -11.55; Al -3.05 -2.66 12.94; Al -7.04 -0.14 11.59; Al -1.06 -0.77 13.52; Al -1.06 2.96 -13.34; Al -3.05 -1.30 -13.34; Al -3.06 3.66 12.94; Al -1.06 -3.36 -13.34; Al 2.94 -0.77 13.52; Al 2.94 2.96 -13.34; Al 2.94 -3.36 -13.34; Al 0.94 1.18 14.02; Al 4.94 -1.30 -13.34; Al 0.94 5.02 -13.34; Al -3.05 1.18 14.02; Al -5.05 -0.77 13.52; Al 4.94 1.18 14.02; Al 0.94 -5.14 14.02; Al 6.93 -0.77 13.52"}, "run_times": ["relaxations with the learned potential PET-MAD, which propose the guest's sites, 4 runs (176 to 256 atoms): 221 to 474 s each on 16 vCPUs (AMD EPYC, Intel Xeon).", "r²SCAN relaxation, 20 runs (175 to 257 atoms): 101 to 903 s each on 8 vCPUs (AMD EPYC, AMD EPYC 9755, Intel Xeon).", "r²SCAN single point, with a search for lower electronic states, in the DFT code, 3 runs (256 to 257 atoms): 139 to 242 s each on 32 vCPUs (AMD EPYC, Intel Xeon).", "PBEsol stresses of the perfect crystal, for its lattice, in the DFT code (1 atoms): 4 s on 16 vCPUs (AMD EPYC).", "PBEsol single point, with a search for lower electronic states, in the DFT code, 6 runs (176 to 257 atoms): 16 to 29 s each on one H100.", "PBEsol single point, with a search for lower electronic states, in the DFT code (256 atoms): 109 s on 32 vCPUs (AMD EPYC).", "RPBE stresses of the perfect crystal, for its lattice, in the DFT code (1 atoms): 4 s on 16 vCPUs (AMD EPYC).", "RPBE single point, with a search for lower electronic states, in the DFT code, 5 runs (176 to 257 atoms): 17 to 32 s each on one H100.", "RPBE single point, with a search for lower electronic states, in the DFT code (256 atoms): 104 s on 32 vCPUs (AMD EPYC).", "r²SCAN single point, with a search for lower electronic states, in the DFT code, 7 runs (176 to 177 atoms): 303 to 751 s each on 16 vCPUs (AMD EPYC, Intel Xeon).", "RPBE single point, with a search for lower electronic states, in the DFT code (176 atoms): 331 s on 16 vCPUs (Intel Xeon).", "r²SCAN single point, with a search for lower electronic states, in the DFT code, 4 runs (176 to 177 atoms): 30 to 44 s each on one H100."]}